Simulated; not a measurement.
{"series": "Vacancies, alone or with a guest, diffusing along the coincidence interface of CoAl(110) with Si-terminated 3C-SiC(111)", "what_changes": "the moving element", "about": "These values are gathered from the members' own records, and the series may have further members that aren't given here. A pair of members is compared in the methods that have both. The methods disagree on it if two put it in opposite orders, each by more than any stated margin, and it's otherwise too close to tell if one is within that margin. Signs are counted likewise. A percentage is null where the mean size is within the margin. Agreement between methods doesn't show that they're right.", "quantities": [{"quantity": "migration barrier in the easiest direction, in eV", "methods_and_checks": ["r²SCAN forms and saddles in the DFT code, from a learned potential's search, with the other methods as single points on those structures, scaled to their own lattices. They're at 0 K, with one defect in a small periodic cell. Each migration barrier counts from the lowest state in its own cell, so an interface that binds the mover can have a higher one than the crystal and still carry more. A migration barrier leaves out the cost of forming the defect. Antisites weren't sought beside a guest, while one of the host's own defects stands for any small group that was found with that atom less or more. Guests weren't tried inside the liner or cap. This sort missed its lab check, of activation energies along wires' interfaces. Differences between liners or caps were off by 0.39 eV, or 128% of their measured size. Real liners and caps are often amorphous, and ours are crystals."], "members": [{"member": "the Al vacancy"}, {"member": "the Co vacancy"}]}, {"quantity": "segregation energy of the lowest state, in eV (negative where it's bound)", "methods_and_checks": ["r²SCAN forms and saddles in the DFT code, from a learned potential's search, with the other methods as single points on those structures, scaled to their own lattices. They're at 0 K, with one defect in a small periodic cell. Each migration barrier counts from the lowest state in its own cell, so an interface that binds the mover can have a higher one than the crystal and still carry more. A migration barrier leaves out the cost of forming the defect. Antisites weren't sought beside a guest, while one of the host's own defects stands for any small group that was found with that atom less or more. Guests weren't tried inside the liner or cap. This sort missed its lab check, of activation energies along wires' interfaces. Differences between liners or caps were off by 0.39 eV, or 128% of their measured size. Real liners and caps are often amorphous, and ours are crystals. "], "members": [{"member": "the Al vacancy"}, {"member": "the Co vacancy"}]}, {"quantity": "migration barrier in the easiest direction less the perfect crystal's, in eV", "methods_and_checks": ["r²SCAN forms and saddles in the DFT code, from a learned potential's search, with the other methods as single points on those structures, scaled to their own lattices. They're at 0 K, with one defect in a small periodic cell. Each migration barrier counts from the lowest state in its own cell, so an interface that binds the mover can have a higher one than the crystal and still carry more. A migration barrier leaves out the cost of forming the defect. Antisites weren't sought beside a guest, while one of the host's own defects stands for any small group that was found with that atom less or more. Guests weren't tried inside the liner or cap. This sort missed its lab check, of activation energies along wires' interfaces. Differences between liners or caps were off by 0.39 eV, or 128% of their measured size. Real liners and caps are often amorphous, and ours are crystals."], "members": [{"member": "the Al vacancy"}, {"member": "the Co vacancy"}]}, {"quantity": "activation energy of that mover's dilute flux in the easiest direction less the perfect crystal's, in eV (with the segregation energy counted)", "methods_and_checks": ["r²SCAN forms and saddles in the DFT code, from a learned potential's search, with the other methods as single points on those structures, scaled to their own lattices. They're at 0 K, with one defect in a small periodic cell. Each migration barrier counts from the lowest state in its own cell, so an interface that binds the mover can have a higher one than the crystal and still carry more. A migration barrier leaves out the cost of forming the defect. Antisites weren't sought beside a guest, while one of the host's own defects stands for any small group that was found with that atom less or more. Guests weren't tried inside the liner or cap. This sort missed its lab check, of activation energies along wires' interfaces. Differences between liners or caps were off by 0.39 eV, or 128% of their measured size. Real liners and caps are often amorphous, and ours are crystals. "], "members": [{"member": "the Al vacancy"}, {"member": "the Co vacancy"}]}]}